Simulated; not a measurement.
{"reaction": "Hf(N(CH3)2)3Cp + Zn(C2H5)2 → Hf(N(CH3)2)2(C2H5)Cp + Zn(N(CH3)2)(C2H5)", "what": "Exchange of ligands in the gas: N(CH3)2 on Hf changes places with C2H5 on the Zn of Zn(C2H5)2.", "abbreviations": {"Cp": "cyclopentadienyl, C5H5"}, "about": "One reaction of two uncharged molecules in the gas. The first is a precursor for atomic layer or chemical vapour deposition, a fragment of one or the product of its earlier exchanges, and the other a co-reactant, etchant, by-product or radical that it may meet. Such reactions run where doses overlap, and are only analogues of those on a surface. The reaction was listed by rule, so the same pair may react faster in another way, and its molecules may never have been made. Each is taken as a monomer, though some, such as BH3 and many of Al's, dimerise. Formulas show which atoms are joined, and no multiple bonds.", "method": {"program": "PySCF 2.15.1, in Gaussian basis sets with density fitting. Elements beyond Kr have scalar-relativistic core potentials, and lighter ones no relativity.", "search": "The learned potential OrbMol-v2 searched each molecule's shapes, conformers and spins. It sought the path from random guesses with the bonds half made, and by drawing the free molecules together, and followed each saddle down on both sides. Isomers of one complex are taken to interconvert freely.", "structures": "The lowest few forms of each molecule and the lowest path's saddles were relaxed in ωB97X-D3(BJ), in def2-TZVP with def2-SVP on C and H. So were that path's intermediates, and the reactants' complex and the deepest one where the potential binds them by over 34 kJ/mol, in one whole spin. That functional also gave the harmonic vibrations (by finite differences), the dipoles, the Mayer bond orders and the Hirshfeld charges, whose free atoms are spherical, spin-restricted Hartree–Fock ones.", "energies": "Single points on those structures in def2-TZVPD, with no counterpoise correction. ωB97M-V is the main method, and each molecule has the spin that is lowest in it. Open shells are unrestricted, and so is a singlet saddle, pair's complex or molecule with a partly filled d shell, where ωB97X-D3(BJ) finds that lower. Those states were tested for stability only in that functional, from which the others start. The d⁰ molecules of Cr, Ru and Os were tested too, unless a doubt says otherwise, but are taken as open shells only where all four functionals prefer that by 8 kJ/mol or more, since exact exchange favours it. Other singlet molecules are restricted and untested. r²SCAN has no exact exchange, and usually puts barriers too low. Spin–orbit coupling is left out, but for the levels of free O, OH and halogen atoms, which are from separate first-order PBE0 runs in our DFT code.", "thermal_terms": "Ideal gases at 1 bar, of rigid rotors with unscaled harmonic vibrations, each in one conformer. The entropy of modes under about 100 cm⁻¹ is damped by Grimme's formula. All the methods share these terms.", "rates": "Transition-state theory from the free reactants over each saddle, with Eckart's tunnelling. That is in series with their meeting, as hard spheres 5 Å across, and with the products' parting, by detailed balance with such a meeting (or for a single product, with its falling apart at kT/h). They're forward rates, in the limit of high pressure, with any complex in a steady state. An error of 10 kJ/mol changes one eightfold at 300 °C. The shared entropies' error can be tenfold too, and isn't in the spread."}, "known_errors": ["Against measurements on small molecules, ωB97M-V missed three of our five marks. Its reaction enthalpies are off by 7 kJ/mol on average (8%) in 27 cases with no transition metal, which passed, and by 20 (24%) in 14 with one, which missed. Its 16 rates of abstraction are off threefold on average, which passed. Its 12 other rates are off twentyfold, and their changes between like cases by 106%, which missed. The worst are its only two of transition metals: Ti(NMe2)4 with NH3 is ten million times too slow, for no known reason, and Fe(CO)4 with H2, which changes spin, 20,000 times too fast. Its 20 activation energies are off by 7 kJ/mol (42%), which missed. In that order CCSD(T), which lacks that Ti case, is off by 6%, 16%, elevenfold, eightfold and 21%. Four more cases have no calculated rate. Nearly all the rates are of silanes and germanes, and none is of Mo, W, Ru, Rh or Ir, nor of an exchange between centres, a silylation, an addition to an oxo or a transfer of O.", "In 47 random cases with a rate, most of them small, a separate search from other random starts gave one over ten times higher in 1 (2%), by 300,000 times, and over ten times lower in 2.", "DFT refines only the potential's lowest saddle for a stage, unless that fails. "], "molecules": {"Hf(N(CH3)2)3Cp": {"spin": "singlet", "reacting_bonds": ["Hf–N 2.05 Å, order 1.04"], "charges_e": ["Hf +0.63"], "dipole_D": 0.23, "symmetry_number": 1}, "Zn(C2H5)2": {"spin": "singlet", "reacting_bonds": ["Zn–C 1.96 Å, order 0.97"], "charges_e": ["Zn +0.48"], "dipole_D": 0.13, "symmetry_number": 2}, "Hf(N(CH3)2)2(C2H5)Cp": {"spin": "singlet", "reacting_bonds": ["Hf–C 2.26 Å, order 1.00"], "charges_e": ["Hf +0.60"], "dipole_D": 1.32, "symmetry_number": 1}, "Zn(N(CH3)2)(C2H5)": {"spin": "singlet", "reacting_bonds": ["Zn–N 1.82 Å, order 0.98"], "charges_e": ["Zn +0.50"], "dipole_D": 0.35, "symmetry_number": 1}}, "reaction_enthalpy_at_298_K_kJ_mol": {"ωB97M-V": 65.1, "PW6B95-D3(BJ)": 65.3, "PBE0-D3(BJ)": 65.1, "r²SCAN-D4": 64.8, "range": "0.5 kJ/mol, 1% of their mean size", "signs": "agree"}, "of_which_zero_point_kJ_mol": -0.2, "reaction_entropy_at_298_K_J_mol_K": 6.1, "ωB97M-V_reaction_free_energy_at_1_bar_kJ_mol": {"100 °C": 62.7, "200 °C": 61.9, "300 °C": 61.1, "400 °C": 60.3}, "paths": [{"whole_spin": "singlet", "tries": 112, "path": "The lowest found. A lower one may exist.", "stages": [{"no_saddle_in_DFT": "On the potential the free products can fall together into the reactants' complex with no barrier. ωB97X-D3(BJ) single points at 20 places on that approach, from +8 to -117 kJ/mol over those molecules in their lowest spins, rise by 14 kJ/mol, so there may be a barrier of up to about that, but a search from their top found no saddle of this reaction."}], "lowest_complexes_found": [{"what": "the reactants' complex", "enthalpy_over_the_free_reactants_at_298_K_kJ_mol": {"ωB97M-V": -45.0, "PW6B95-D3(BJ)": -42.1, "PBE0-D3(BJ)": -35.9, "r²SCAN-D4": -38.7, "range": "9.1 kJ/mol, 23% of their mean size", "signs": "agree"}, "entropy_at_298_K_J_mol_K": -219.8, "parting": ["Hf–N 2.09 Å, order 0.83", "Zn–C 2.01 Å, order 0.97"], "forming": ["Hf–C 3.78 Å, order 0.02", "Zn–N 2.39 Å, order 0.18"], "other_bonds_between_the_two": ["N–Zn 2.41 Å, order 0.16"], "charge_on_the_first_reactants_atoms_e": 0.23}]}], "rates": {"no_saddle": "The methods enter only by the reaction's free energy, so their agreement says nothing of the rate's error.", "°C": [100, 200, 300, 400], "log10_rate_constant_cm3_per_molecule_and_s": {"ωB97M-V": [-18.4, -16.4, -15.1, -14.2], "PW6B95-D3(BJ)": [-18.5, -16.5, -15.2, -14.2], "PBE0-D3(BJ)": [-18.4, -16.4, -15.1, -14.2], "r²SCAN-D4": [-18.4, -16.4, -15.1, -14.2], "range": [0.1, 0.1, 0.1, 0.0]}, "ωB97M-V_log10_chance_per_collision": [-8.8, -6.9, -5.6, -4.7], "ωB97M-V_limited_at_300_°C_by": "the products' parting, so this is only a ceiling, and the need to line up can make the real rate far lower"}, "doubts": ["Some of these results are doubtful; see the notes after them."], "notes_on_the_results": {"doubts": ["A stage of the singlet path has no saddle in DFT, and its rate takes that stage to be no bottleneck."]}, "run_times": ["search over shapes, conformers and spins, with the learned potential OrbMol-v2, 2 runs (36 to 38 atoms): 216 to 230 s each on 16 vCPUs (AMD EPYC).", "ωB97X-D3(BJ) relaxations and vibrations, and single points in four functionals, in PySCF, 2 runs (36 to 38 atoms): 5,372 to 7,710 s each on 16 vCPUs (AMD EPYC, Intel Xeon).", "search over shapes, conformers and spins, with the learned potential OrbMol-v2, 2 runs (15 to 17 atoms): 30 to 48 s each on 4 vCPUs (AMD EPYC).", "ωB97X-D3(BJ) relaxations and vibrations, and single points in four functionals, in PySCF, 2 runs (15 to 17 atoms): 303 to 546 s each on 8 vCPUs (AMD EPYC).", "search for a reaction's path, with the learned potential OrbMol-v2 (53 atoms): 5,368 s on 16 vCPUs (AMD EPYC).", "ωB97X-D3(BJ) single points along a path, and a saddle search from its top, in PySCF (53 atoms): 52,978 s on 32 vCPUs (Intel Xeon).", "ωB97X-D3(BJ) relaxation of a complex, its vibrations, and single points in four functionals, in PySCF (53 atoms): 34,638 s on 32 vCPUs (AMD EPYC)."]}